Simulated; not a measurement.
{"series": "Paramagnetic pairs with C on a site of O in α-Al₂O₃, at the charge +3", "what_changes": "its partner (a small v is a vacancy)", "about": "These values are gathered from the members' own records, and the series may have further members that aren't given here. A pair of members is compared in the methods that have both. The methods disagree on it if two put it in opposite orders, each by more than any stated margin, and it's otherwise too close to tell if one is within that margin. Signs are counted likewise. A percentage is null where the mean size is within the margin. Agreement between methods doesn't show that they're right.", "quantities": [{"quantity": "the principal hyperfine coupling of ²⁷Al, for the shell and along the axis where it's largest in HSE06, in MHz", "methods_and_checks": ["These are calculated by DFT in VASP, in HSE06, a dielectric-dependent PBE0, r²SCAN and PBEsol, all at HSE06's static structure, with no spin–orbit coupling. Even in the hybrids, a small isotropic part can be off by tens of per cent or more for that reason, as each record's tests on radicals show. Each cell has one k-point. For the same spin density a coupling goes as 1/S. Against measured couplings, HSE06's median error in size was 7% for nuclei other than transition-metal guests' own, which passed our check, and 39% for those, which missed it: d³ and d⁵ ions were too small, and the d⁷ and d⁸ ions of Co, Ni and Cu too large."], "members": [{"member": "Ga_Al, S = 1/2", "HSE06": 40.0, "DD-PBE0": 39.7, "r²SCAN": 37.6, "PBEsol": 44.7}, {"member": "Y_Al, S = 1/2", "HSE06": 15.9, "DD-PBE0": 15.3, "r²SCAN": 12.2, "PBEsol": 22.6}], "agreement": {"margin": 1.0, "all methods": {"on_each_member's_sign": {"agree": 2, "disagree": 0}, "on_each_pair's_order": {"agree": 1, "disagree": 0}}, "DD-PBE0 against HSE06": {"on_each_member's_sign": {"agree": 2, "disagree": 0}, "on_each_pair's_order": {"agree": 1, "disagree": 0}, "mean_difference": -0.45, "mean_absolute_difference_as_percent_of_the_mean_size": 1.6, "mean_absolute_difference_in_changes_between_members_as_percent_of_their_mean_size": 1.2}, "r²SCAN against HSE06": {"on_each_member's_sign": {"agree": 2, "disagree": 0}, "on_each_pair's_order": {"agree": 1, "disagree": 0}, "mean_difference": -3.05, "mean_absolute_difference_as_percent_of_the_mean_size": 10.9, "mean_absolute_difference_in_changes_between_members_as_percent_of_their_mean_size": 5.4}, "PBEsol against HSE06": {"on_each_member's_sign": {"agree": 2, "disagree": 0}, "on_each_pair's_order": {"agree": 1, "disagree": 0}, "mean_difference": 5.7, "mean_absolute_difference_as_percent_of_the_mean_size": 20.4, "mean_absolute_difference_in_changes_between_members_as_percent_of_their_mean_size": 8.3}}}, {"quantity": "the principal hyperfine coupling of ¹⁷O, for the shell and along the axis where it's largest in HSE06, in MHz", "methods_and_checks": ["These are calculated by DFT in VASP, in HSE06, a dielectric-dependent PBE0, r²SCAN and PBEsol, all at HSE06's static structure, with no spin–orbit coupling. Even in the hybrids, a small isotropic part can be off by tens of per cent or more for that reason, as each record's tests on radicals show. Each cell has one k-point. For the same spin density a coupling goes as 1/S. Against measured couplings, HSE06's median error in size was 7% for nuclei other than transition-metal guests' own, which passed our check, and 39% for those, which missed it: d³ and d⁵ ions were too small, and the d⁷ and d⁸ ions of Co, Ni and Cu too large."], "members": [{"member": "Ga_Al, S = 1/2", "HSE06": -40.4, "DD-PBE0": -41.7, "r²SCAN": -46.6, "PBEsol": -33.7}, {"member": "Y_Al, S = 1/2", "HSE06": -43.2, "DD-PBE0": -44.7, "r²SCAN": -50.0, "PBEsol": -35.6}], "agreement": {"margin": 1.0, "all methods": {"on_each_member's_sign": {"agree": 2, "disagree": 0}, "on_each_pair's_order": {"agree": 1, "disagree": 0}}, "DD-PBE0 against HSE06": {"on_each_member's_sign": {"agree": 2, "disagree": 0}, "on_each_pair's_order": {"agree": 1, "disagree": 0}, "mean_difference": -1.4, "mean_absolute_difference_as_percent_of_the_mean_size": 3.3, "mean_absolute_difference_in_changes_between_members_as_percent_of_their_mean_size": 7.1}, "r²SCAN against HSE06": {"on_each_member's_sign": {"agree": 2, "disagree": 0}, "on_each_pair's_order": {"agree": 1, "disagree": 0}, "mean_difference": -6.5, "mean_absolute_difference_as_percent_of_the_mean_size": 15.6, "mean_absolute_difference_in_changes_between_members_as_percent_of_their_mean_size": 21.4}, "PBEsol against HSE06": {"on_each_member's_sign": {"agree": 2, "disagree": 0}, "on_each_pair's_order": {"agree": 1, "disagree": 0}, "mean_difference": 7.15, "mean_absolute_difference_as_percent_of_the_mean_size": 17.1, "mean_absolute_difference_in_changes_between_members_as_percent_of_their_mean_size": 32.1}}}]}